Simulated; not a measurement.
{"title": "Diffusion of Re through θ-TaN, as an interstitial", "series": ["Guests in θ-TaN, between the sites", "Re in conducting nitrides, between the sites"], "method": "Plane-wave PAW DFT in our DFT code, in a neutral periodic cell of the ideal crystal, of fixed size, at 0 K, with no zero-point energy or spin–orbit coupling. The learned potential PET-OMat-S 1.0 proposed starting structures, and gives none of the values. r²SCAN relaxed them with quicker settings: a 2×2×2 k-mesh, a smearing of 0.2 eV, coarser grids, larger cores for a host's late metals, and plane waves that fade out around 390 eV. r²SCAN's energies are single points at those structures, on a 6×6×6 mesh (interpolated from a coarser one) with that cutoff at 510 eV and a search for lower electronic and magnetic states, and are extrapolated from a smearing of 0.1 eV to none. PBEsol, RPBE and optB86b-vdW gave single points on the coarse mesh, with spin only where r²SCAN has moments and with those structures stretched to each one's own lattice, and take r²SCAN's correction for the mesh. Tantalum has 13 valence electrons.", "search": "The potential found 21 forms and tried 85 paths between them. r²SCAN then made 20 relaxations, screened the saddles that could matter by single points, and made 12 climbing-image elastic bands, from bent starts. No saddle's vibrations were calculated. Forms in which a whole row of Ta has shifted were set aside, with their lower paths, as only a periodic cell has them. The search lets the guest push out a host atom that stays near, but adds no other defect to the ideal crystal. This is diffusion through the perfect lattice, while in a real film grain boundaries are often much faster.", "definitions": "The migration barrier is the highest saddle of the lowest path found on which the guest can travel without end, over the defect's lowest form. The highest saddle over the guest's own element is the solution energy plus the barrier. The guest comes from hexagonal close-packed Re. A relaxation volume is by how much the defect would swell the crystal at a fixed shape (which the bulk modulus also assumes), and directions are on the conventional cell's three axes.", "known_errors": "Interstitials' barriers in compounds haven't been checked against measurements. In tests, a final mesh 1.6 times as dense moved 9 barriers by 0.01 eV on average (0.4% of their size, and 0.03 eV at most), and 21 vacancies' formation energies by 0.03 eV on average (1.4% of their size, and 0.13 eV at most). Cells of twice the size moved 14 barriers by 0.09 eV on average (3.0% of their size, and 0.39 eV at most), and 12 vacancies' formation energies by 0.07 eV on average (2.3% of their size, and 0.29 eV at most). VASP in our DFT code's place moved 7 barriers by 0.01 eV on average (0.3% of their size, and 0.02 eV at most), and 4 vacancies' formation energies by 0.01 eV on average (0.3% of their size, and 0.02 eV at most). The search can miss a lower path or form. Of 53 routes that a test searched again, twice as hard and with other potentials, 4 ended with a saddle or a resting form over 0.1 eV lower, and 2 with one that much higher, by up to 23% of the barrier. ", "host": {"name": "θ-TaN", "structure": "WC type", "space_group": "P-6m2 (187)", "r²SCAN lattice constants, Å": [2.936, 2.936, 2.885], "r²SCAN bulk modulus, GPa": 357, "supercell": "128 sites, at least 11.54 Å from their images", "formation energy, eV per atom": {"r²SCAN": -1.33, "PBEsol": -1.33, "RPBE": -0.94, "optB86b-vdW": -1.33}, "r²SCAN mean Bader charges, e": {"Ta": 1.66, "N": -1.66}, "r²SCAN chemical potentials, in eV from the pure elements'": {"Ta-rich": {"Ta": 0.0, "N": -2.65}, "N-rich": {"Ta": -2.65, "N": 0.0}}}, "values": {"migration barrier, eV": {"r²SCAN": 1.29, "PBEsol": 1.33, "RPBE": 1.1, "optB86b-vdW": 1.23}, "solution energy, eV": {"r²SCAN": 13.96, "PBEsol": 13.77, "RPBE": 13.07, "optB86b-vdW": 13.54}, "highest saddle over the guest's own element, eV": {"r²SCAN": 15.24, "PBEsol": 15.1, "RPBE": 14.18, "optB86b-vdW": 14.77}, "directions": "That barrier is for travel within the (0 0 1) plane or any equivalent.", "migration barrier in all three dimensions, eV": {"r²SCAN": 3.0, "PBEsol": 2.89, "RPBE": 2.82, "optB86b-vdW": 2.89}, "agreement": "r²SCAN, PBEsol, RPBE and optB86b-vdW put the migration barrier from 1.10 to 1.33 eV, a spread of 18% of r²SCAN's value."}, "rates": {"about": "Each is log₁₀ of a rate in s⁻¹, as ν exp(−E/kT) with that functional's energy. ν is 3.3 THz, the frequency in a sine-shaped well of the limiting hop's r²SCAN height, length and mass. That leaves out the entropy and the number of equivalent hops, which can add two or more decades, and an error of 0.1 eV is 0.75 decades at 400 °C.", "one interstitial's passages over the highest saddle": {"100 °C": {"r²SCAN": -4.9, "PBEsol": -5.4, "RPBE": -2.4, "optB86b-vdW": -4.1}, "400 °C": {"r²SCAN": 2.9, "PBEsol": 2.6, "RPBE": 4.3, "optB86b-vdW": 3.3}, "800 °C": {"r²SCAN": 6.5, "PBEsol": 6.3, "RPBE": 7.3, "optB86b-vdW": 6.8}}}, "the lowest form, in r²SCAN": {"form": "The guest lies off the sites, 1.38 Å from the nearest.", "guest's nearest atoms' distances, Å": {"N": [1.84, 2.07, 2.09], "Ta": [2.36, 2.36, 2.38, 2.38]}, "guest's Bader charge, e": -0.24, "guest's Bader volume, Å³": 13.3, "guest's moment, μB": 0.0, "relaxation volume, Å³": 26.1, "atoms around the guest (x y z from it, Å)": "N 1.75 0.57 0.00; N -1.97 0.63 0.00; N -0.39 -2.05 0.00; Ta -0.40 1.68 -1.60; Ta -0.40 1.68 1.60; Ta 1.33 -1.19 -1.58; Ta 1.33 -1.19 1.58; Ta -1.83 -1.09 -1.48; Ta -1.83 -1.09 1.49; N -0.30 3.24 0.00; N 1.23 0.66 -2.93; N 1.23 0.66 2.93; N 2.71 -1.95 0.00; Ta 2.73 1.50 -1.48; Ta 2.73 1.50 1.48; N -1.77 0.66 -2.92; N -1.77 0.66 2.92; N -0.26 -1.92 -2.91; N -0.26 -1.92 2.91"}, "the highest saddle, in r²SCAN": {"on a hop in which": "the guest moves 1.65 Å", "guest's nearest atoms' distances, Å": {"N": [1.95], "Ta": [2.28, 2.41, 2.44, 2.45]}, "guest's Bader charge, e": -0.53, "guest's Bader volume, Å³": 15.6, "guest's moment, μB": 0.17, "relaxation volume, Å³": 28.4, "atoms around the guest (x y z from it, Å)": "N -0.23 1.31 -1.42; Ta 1.55 0.86 1.44; Ta -1.92 0.71 1.28; Ta 1.48 0.61 -1.84; Ta -0.30 -2.08 1.25; Ta -0.26 -1.95 -1.70; Ta -1.96 0.63 -1.69; N -0.28 -0.20 2.73; N 2.80 -0.19 -0.23; N 1.38 2.50 -0.08; N 1.22 -2.81 -0.23; N -1.88 2.44 -0.12; N -0.24 -0.31 -3.24; N -1.73 -2.80 -0.22; N -3.29 -0.19 -0.20; Ta -0.26 3.19 1.23; Ta 2.67 -1.89 1.21"}, "path": {"about": "Energies here are r²SCAN's with the quicker settings, over form A, which is the lowest with the final ones. These hops can be repeated without end, and each round advances the guest by 2.54 Å along [1 2 0] on average.", "forms": {"A": {"energy, eV": 0.0, "form": "The guest lies off the sites, 1.38 Å from the nearest."}, "B": {"energy, eV": 0.13, "form": "The guest lies off the sites, 0.9 Å from the nearest. Empty or shared site: N (0.9 Å from the guest). An atom of N (2.1 Å from the guest) lies off the sites, 1.89 Å from an atom of Ta."}}, "hops": [{"from": "A", "to": "B", "in which": "an atom of N moves 1.4 Å", "top, eV": 0.89}, {"from": "B", "to": "B", "in which": "the guest moves 1.65 Å", "top, eV": 1.29}, {"from": "B", "to": "A", "in which": "an atom of N moves 1.4 Å", "top, eV": 0.89}, {"from": "A", "to": "A", "in which": "the guest moves 0.51 Å", "top, eV": 0.45}, {"from": "A", "to": "A", "in which": "an atom of N moves 0.67 Å", "top, eV": 0.04}]}, "run_times": ["r²SCAN relaxation of the perfect supercell, in our DFT code (128 atoms): 56 s on 16 vCPUs (AMD EPYC).", "r²SCAN single points at the full cutoff, on the fine mesh with a search for lower electronic states, and on the coarse mesh, in our DFT code (128 atoms): 532 s on 16 vCPUs (AMD EPYC).", "single points in PBEsol, RPBE, optB86b-vdW, in our DFT code (128 atoms): 117 s on 8 vCPUs (AMD EPYC).", "relaxations of a reference crystal or molecule in each functional, in our DFT code, 8 runs (1 to 2 atoms): 5 to 23 s each on 8 vCPUs (AMD EPYC).", "a search for forms and paths with the learned potential PET-OMat-S 1.0, which only proposes structures (129 atoms): 1,931 s on 8 vCPUs (AMD EPYC).", "a stretch of the search for the lowest path, which is many r²SCAN relaxations and elastic bands, in our DFT code (129 atoms): 692 s on one H100.", "r²SCAN single points at the full cutoff, on the fine mesh with a search for lower electronic states, and on the coarse mesh, in our DFT code, 4 runs (129 atoms): 27 to 45 s each on one H100.", "single points in PBEsol, RPBE, optB86b-vdW, in our DFT code (129 atoms): 44 s on one H100."]}